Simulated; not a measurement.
{"formula": "La2CoIr3Si4", "space_group": "P-4m2", "property": "magnetic ground state among collinear orders", "method": {"name": "r²SCAN", "program": "dft", "known_error": "On metals of V to Ni other than oxides and halides in our tests, it told rightly whether a magnet has a net moment or is an antiferromagnet in 82 of 96, made strong magnets' net moments 14% too large on average, and gave moments to 13 of 22 that have no magnetic order. Its competing phases and elements may have used one too. Put on one zero, their energies agreed within 0.13 meV per atom in nine of ten, but about one magnetic run in fifty ended in another state."}, "notes": ["The moments are spins alone, and a site's is that within a sphere whose radius is about 0.4 of its atom's shortest bond.", "The values with spin–orbit coupling rest on a further run, with no atom moved and the spins started along c. All the others leave it out.", "Plain r²SCAN's moments in the antiferromagnetic metals that we tested were about right where the measured ones are large, but 1 to 2 μB too high where those are about 2 μB or less. Plain r²SCAN also gives moments, small or large, to many metals that have no magnetic order."], "caution": "Some of these results are doubtful; see the notes after them.", "structure": {"cell": {"a": 4.127, "c": 10.213}, "sites": [["La", "2g", 0, 0.5, 0.2441], ["Co", "1a", 0, 0, 0], ["Ir", "1b", 0.5, 0.5, 0], ["Ir", "1c", 0.5, 0.5, 0.5], ["Ir", "1d", 0, 0, 0.5], ["Si", "2g", 0, 0.5, 0.622], ["Si", "2g", 0, 0.5, 0.8867]], "relaxed_in": "r²SCAN", "starting_structure": "a guess, made by putting other elements into another crystal's structure, and relaxing or resizing it with learned potentials"}, "values": {"magnetic_order": "antiferromagnetic", "kind_of_order_is_decided_in_this_method": true, "net_moment_μB_per_formula_unit": 0.0, "site_moments_μB": {"Co": [1.02, -1.02]}, "with_spin_orbit": {"sizes_of_spin_moments_μB": {"Co": 1.02}}, "without_it_on_the_same_k_points": {"sizes_of_spin_moments_μB": {"Co": 1.04}}, "list_of_orders": [{"order": "the ground state's order (spins opposed in all of the Co–Co pairs at 4.12 Å and half at 10.22 Å)", "energy_meV_per_magnetic_atom": -14.4}, {"order": "spins opposed in all of the Co–Co pairs at 4.12 Å and none at 10.22 Å", "energy_meV_per_magnetic_atom": -12.1}, {"order": "spins opposed in all of the Co–Co pairs at 4.12 Å and all at 10.22 Å", "energy_meV_per_magnetic_atom": -11.1}, {"order": "parallel spins", "energy_meV_per_magnetic_atom": 0}]}, "ground_state": {"method": "r²SCAN", "program": "dft", "energy_above_hull_meV_per_atom": 0}, "notes_on_the_results": {"notes": ["By their coarse meshes of k-points, the list's energies can be several meV off.", "Spins are opposed in all of the Co–Co pairs at 4.13 Å and in none at 5.84 Å.", "This is the lowest state found from eight collinear starts. The list's distances and energies, per Co, are from rougher runs with fewer k-points, on the structure relaxed from parallel spins. With the two compared states relaxed and with the full k-points, this state lies 15.2 meV per Co below parallel spins. The list leaves out further states, from +2.7 up."]}}